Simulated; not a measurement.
{"series": "Co at the grain boundaries of Ir (fcc)", "what_changes": "the boundary", "about": "These values are gathered from the members' own records, and the series may have further members that aren't given here. A pair of members is compared in the methods that have both. The methods disagree on it if two put it in opposite orders, each by more than any stated margin, and it's otherwise too close to tell if one is within that margin. Signs are counted likewise. A percentage is null where the mean size is within the margin. Agreement between methods doesn't show that they're right.", "quantities": [{"quantity": "segregation energy, in eV: the guest's lowest form at the boundary less its lowest in the bulk, so negative where it's bound", "methods_and_checks": ["r²SCAN relaxations, from a learned potential's search, with the other methods as single points on those structures, scaled to their own lattices. They're at 0 K, with one guest in a small periodic cell. In our tests on 14 cases in metals, twice the area moved the lowest segregation energy by 0.04 eV on average (6% of the mean size, and at most 0.20 eV), and the change in the work of separation by 0.05 eV on average (5% of the mean size, and at most 0.39 eV). Harder searches on other potentials found a form over 0.05 eV lower, in the bulk or at the boundary, in none of 40 random cases, and on the faces in 1 of 40. This sort missed its lab check, of segregation energies in metals. Differences between guests' enthalpies in one metal were off by 0.43 eV, or 139% of their measured size. The median of three of our higher-energy boundaries stood for a polycrystal. Ours is the lowest site's energy at 0 K, while a measurement is made hot, and averages over many sites."], "members": [{"member": "Σ3 (111)[1-10] symmetric tilt boundary", "r²SCAN": -0.11, "PBEsol": -0.14, "RPBE": -0.13}, {"member": "Σ11 (113)[1-10] symmetric tilt boundary", "r²SCAN": -0.12, "PBEsol": -0.11, "RPBE": -0.11}, {"member": "Σ3 (112)[1-10] symmetric tilt boundary", "r²SCAN": -0.1, "PBEsol": -0.11, "RPBE": -0.1}, {"member": "Σ9 (221)[1-10] symmetric tilt boundary", "r²SCAN": -0.11, "RPBE": -0.07}, {"member": "Σ5 (001) twist boundary", "r²SCAN": -0.15, "PBEsol": -0.23, "RPBE": -0.18}, {"member": "Σ7 (321)[-111] symmetric tilt boundary", "r²SCAN": -0.06, "RPBE": -0.05}, {"member": "Σ9 (114)[1-10] symmetric tilt boundary", "r²SCAN": -0.22, "PBEsol": -0.34, "RPBE": -0.26}, {"member": "Σ5 (210)[001] symmetric tilt boundary", "r²SCAN": -0.21, "PBEsol": -0.21, "RPBE": -0.16}, {"member": "Σ5 (310)[001] symmetric tilt boundary", "r²SCAN": -0.12, "PBEsol": -0.17, "RPBE": -0.14}], "agreement": {"margin": 0.05, "RPBE against r²SCAN": {"on_each_member's_sign": {"agree": 8, "disagree": 0, "too_close_to_tell": 1}, "on_each_pair's_order": {"agree": 13, "disagree": 0, "too_close_to_tell": 23}, "mean_difference": 0.0, "mean_absolute_difference_as_percent_of_the_mean_size": 18.3, "mean_absolute_difference_in_changes_between_members_as_percent_of_their_mean_size": 62.3}, "PBEsol against r²SCAN": {"on_each_member's_sign": {"agree": 7, "disagree": 0}, "on_each_pair's_order": {"agree": 8, "disagree": 0, "too_close_to_tell": 13}, "mean_difference": -0.04, "mean_absolute_difference_as_percent_of_the_mean_size": 29.1, "mean_absolute_difference_in_changes_between_members_as_percent_of_their_mean_size": 100.0}}}, {"quantity": "change in the ideal work of separation, in eV for each guest, when the boundary is parted into two free faces, with the guest in its lowest form on or just under either face", "methods_and_checks": ["r²SCAN relaxations, from a learned potential's search, with the other methods as single points on those structures, scaled to their own lattices. They're at 0 K, with one guest in a small periodic cell. In our tests on 14 cases in metals, twice the area moved the lowest segregation energy by 0.04 eV on average (6% of the mean size, and at most 0.20 eV), and the change in the work of separation by 0.05 eV on average (5% of the mean size, and at most 0.39 eV). Harder searches on other potentials found a form over 0.05 eV lower, in the bulk or at the boundary, in none of 40 random cases, and on the faces in 1 of 40. This sort passed its lab check, of the sign of a guest's effect on cohesion in metals. Most of those measurements are loose, and the size of the change is unchecked."], "members": [{"member": "Σ3 (111)[1-10] symmetric tilt boundary", "r²SCAN": -0.18, "PBEsol": -0.04}, {"member": "Σ11 (113)[1-10] symmetric tilt boundary", "note": "In r²SCAN, on the faces, the final single point has forces of up to 0.30 eV/Å, so the form may lie somewhat lower.", "r²SCAN": -0.24}, {"member": "Σ3 (112)[1-10] symmetric tilt boundary", "r²SCAN": -0.27, "RPBE": -0.11}, {"member": "Σ9 (221)[1-10] symmetric tilt boundary", "r²SCAN": -0.32, "RPBE": -0.19}, {"member": "Σ5 (001) twist boundary", "r²SCAN": -0.1, "PBEsol": 0.16, "RPBE": 0.14}, {"member": "Σ7 (321)[-111] symmetric tilt boundary", "r²SCAN": -0.7, "RPBE": -0.46}, {"member": "Σ9 (114)[1-10] symmetric tilt boundary", "note": "The parted cell's thin grains or its second boundary changed as it relaxed. ", "r²SCAN": -0.36, "PBEsol": -0.12, "RPBE": -0.21}, {"member": "Σ5 (210)[001] symmetric tilt boundary", "note": "So its faces are metastable, and the value of a guest that disturbs them is unsure by up to about 0.5 eV.", "r²SCAN": -0.62, "PBEsol": -0.35, "RPBE": -0.4}, {"member": "Σ5 (310)[001] symmetric tilt boundary", "r²SCAN": -0.6, "PBEsol": -0.34, "RPBE": -0.34}]}]}